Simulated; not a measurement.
{"property": "how strain changes a point defect's energies", "host": "3C-SiC", "formula": "SiC", "defect": "N on a site of C paired with a vacancy of Si", "symbol": "N_C–v_Si", "method": "Plane-wave PAW DFT, in a supercell of 256 sites with one k-point away from Γ, Gaussian smearing of 0.01 eV and no symmetry, at 0 K and without vibrations, dispersion or spin–orbit coupling. Each charge starts from its own lowest site, structure and spin, which a search of many sites, rebonded shapes and random moves had found in r²SCAN and HSE06, without strain and with an older build. Other low shapes or spins were tried again here, and any that came lower was taken. HSE06 relaxed the atoms to 0.005 eV/Å without strain, and to 0.01 at each strain of the series. DD-r²SCAN and r²SCAN each moved the atoms again, without strain. Each method has its own lattice and elastic constants, and its cutoff's middle is 510 eV in HSE06, 570 eV in DD-r²SCAN and 570 eV in r²SCAN. DD-r²SCAN is a dielectric-dependent global hybrid on r²SCAN, whose 15.3% of exact exchange is the inverse of r²SCAN's optical permittivity. G₀W₀ gives only the slope of the host's gap, on r²SCAN's orbitals and lattice and among 6×6×6 k-points. Each relaxed cell was searched for lower electronic states, with an open shell's net spin held. A strained one starts from the unstrained structure and magnetic order, so another form may come lower under strain. Dipoles come from the stress less the perfect supercell's, averaged over the defect's own symmetry. Charged formation energies have Kumagai and Oba's correction, with r²SCAN's static permittivity and its slope in the strain. Their dipoles take the band edge's own slope, in place of the program's estimated offset.", "known_error": "Against measurements, and as a share of their mean size, HSE06 missed the volumes of 12 dopants in Si, Ge, GaAs and diamond by 20% on average, the pressure shifts of 16 levels in Si, Ge, GaAs and InP by 19%, and the traceless dipoles of 6 defects in Si and diamond by 26%, with every clear sign right. Most of those levels' shifts are largely the band's own. No other host was checked, and so no oxide or nitride.", "definitions": "Strain and stress are positive in tension. The conventional cell's a lies along x and its b in the plane of x and y, and tensors are listed as xx, yy, zz, yz, xz and xy. The elastic dipole is minus the formation energy's slope in the strain, with the atoms' chemical potentials fixed. The relaxation volume is that energy's slope in the pressure, where 1 Å³ is 6.24 meV/GPa. It's the crystal's change of volume at a fixed number of sites. An atom's listed neighbours are only its nearest, and may leave out bonds that are over about a tenth longer. So these volumes and the series leave out the new site that a vacancy's atom may take elsewhere, which its formation volume and enthalpy would include. A charged defect's values depend on where its electrons go, and have the Fermi level tied to the valence band's top unless they name the conduction band. Where a strain splits either edge, dipoles and slopes take its mean, while the series takes the highest valence state and the lowest conduction one. Under biaxial strain the crystal is a film on the named plane with a free face, and under uniaxial stress a bar along the named direction with free sides, both by linear elasticity. Planes or directions that are alike in HSE06 are listed apart where another method tells them apart. They may be alike only by chance. Otherwise that method's state has less symmetry, or a slight distortion was averaged away in HSE06, and then which of them is singled out is arbitrary. Slopes are for the printed orientation under each equivalent plane or direction. The series takes at each sign the one that lowers the energy most, as if the defect could turn. Each charge is oriented and turned by itself, so the difference of two charges' printed slopes needn't be a level's.", "notes": ["At the charge +1: Another spin lay close in the search, so the spin is uncertain.", "At the charge 0: Another spin lay close in the search, so the spin is uncertain.", "At the charge -1: Another spin lay close in the search, so the spin is uncertain."], "host_crystal": {"space_group": "F-43m", "a_b_c_Å": {"HSE06": [4.349, 4.349, 4.349], "DD-r²SCAN": [4.344, 4.344, 4.344], "r²SCAN": [4.357, 4.357, 4.357]}, "volume_per_atom_Å3": {"HSE06": 10.28, "DD-r²SCAN": 10.25, "r²SCAN": 10.34}, "bulk_modulus_GPa": {"HSE06": 232, "DD-r²SCAN": 235, "r²SCAN": 226}, "elastic_constants_in_HSE06_GPa": {"C11": 416, "C12": 140, "C44": 259}, "band_gap_eV": {"HSE06": 2.22, "DD-r²SCAN": 2.6, "r²SCAN": 1.72}, "gap_under_pressure_meV_per_GPa": {"HSE06": -2.6, "DD-r²SCAN": -1.9, "r²SCAN": -2.8, "G₀W₀": -0.7}, "dipole_to_add_per_unit_charge_for_the_conduction_band_in_HSE06_eV": [-0.6, -0.6, -0.6, 0.0, 0.0, 0.0]}, "states": [{"charge": 1, "net_spin_μB": 0, "structure_in_HSE06": {"point_group_within_0.04_Å": "m", "in_words": "One N has 3 Si at 1.78 Å, and lies 0.21 Å from a site of C, which in the perfect crystal has 4 neighbours at a mean 1.88 Å. A site of Si, which in the perfect crystal has 4 neighbours at a mean 1.88 Å, is empty, with 3 C at 2.08 to 2.21 Å and 1 N at 2.10 Å from its middle. The host's other largest moves are C by 0.33 Å. The largest moments, in μB, are -0.51 on C and 0.51 on C.", "nearest_atoms_Å": ["N -0.60 0.61 -0.60", "Si 0.55 1.55 -1.56", "Si -1.56 1.55 0.55", "Si -1.56 -0.56 -1.56", "C 1.81 -1.81 -0.58", "C -0.58 -1.81 1.81", "C 1.89 0.66 1.89"]}, "Bader_charges_and_volumes_in_HSE06": "N -2.35 e and 16.5 Å³; the perfect host's C -2.86 e and 16.3 Å³; the perfect host's Si +2.86 e and 4.3 Å³", "elastic_dipole_eV": {"HSE06": [0.8, 1.5, 0.8, -4.0, 2.9, -4.0], "DD-r²SCAN": [0.6, 1.4, 0.6, -4.0, 2.7, -4.0], "r²SCAN": [0.5, 0.5, 0.9, -3.5, 3.5, -5.1]}, "relaxation_volume_Å3": {"HSE06": 0.7, "DD-r²SCAN": 0.6, "r²SCAN": 0.5}, "relaxation_volume_with_the_Fermi_level_at_the_conduction_band_Å3": {"HSE06": 0.3, "DD-r²SCAN": 0.3, "r²SCAN": 0.0}, "slopes_of_the_formation_energy": {"meV_per_%_of_biaxial_strain": {"(0 0 1)": {"HSE06": -18, "DD-r²SCAN": -16, "r²SCAN": -4}, "(0 1 0)": {"HSE06": -6, "DD-r²SCAN": -4, "r²SCAN": -11}, "(1 0 0)": {"HSE06": -18, "DD-r²SCAN": -16, "r²SCAN": -11}}, "meV_per_%_of_strain_under_uniaxial_stress": {"[1 1 0]": {"HSE06": 28, "DD-r²SCAN": 29, "r²SCAN": 46}, "[1 -1 0]": {"HSE06": -47, "DD-r²SCAN": -46, "r²SCAN": -50}, "[1 0 -1]": {"HSE06": 24, "DD-r²SCAN": 24, "r²SCAN": 27}, "[0 1 1]": {"HSE06": 28, "DD-r²SCAN": 29, "r²SCAN": 27}, "[0 1 -1]": {"HSE06": -47, "DD-r²SCAN": -46, "r²SCAN": -39}, "[1 0 1]": {"HSE06": -31, "DD-r²SCAN": -28, "r²SCAN": -39}}}}, {"charge": 0, "net_spin_μB": 1, "structure_in_HSE06": {"point_group_within_0.04_Å": "m", "in_words": "One N has 3 Si at 1.77 to 1.78 Å, and lies 0.22 Å from a site of C, which in the perfect crystal has 4 neighbours at a mean 1.88 Å. A site of Si, which in the perfect crystal has 4 neighbours at a mean 1.88 Å, is empty, with 3 C at 2.08 to 2.09 Å and 1 N at 2.10 Å from its middle. The largest moments, in μB, are 0.58 on C, 0.58 on C and -0.54 on C.", "nearest_atoms_Å": ["N -0.61 -0.61 0.61", "Si 0.56 -1.55 1.55", "Si -1.55 0.56 1.55", "Si -1.55 -1.55 -0.56", "C -0.57 1.81 -1.81", "C 1.81 -0.59 -1.83", "C 1.81 1.83 0.59"]}, "Bader_charges_and_volumes_in_HSE06": "N -2.35 e and 16.4 Å³", "elastic_dipole_eV": {"HSE06": [0.4, 1.6, 1.6, -2.4, -3.3, 3.3], "DD-r²SCAN": [0.2, 1.4, 1.4, -2.4, -3.4, 3.4], "r²SCAN": [-0.2, 1.2, 1.2, -2.4, -3.4, 3.4]}, "relaxation_volume_Å3": {"HSE06": 0.8, "DD-r²SCAN": 0.7, "r²SCAN": 0.5}, "slopes_of_the_formation_energy": {"meV_per_%_of_biaxial_strain": {"(0 0 1), (0 1 0)": {"HSE06": -9, "DD-r²SCAN": -7, "r²SCAN": -2}, "(1 0 0)": {"HSE06": -29, "DD-r²SCAN": -27, "r²SCAN": -25}}, "meV_per_%_of_strain_under_uniaxial_stress": {"[1 1 0], [1 0 -1]": {"HSE06": -36, "DD-r²SCAN": -35, "r²SCAN": -33}, "[1 -1 0], [1 0 1]": {"HSE06": 27, "DD-r²SCAN": 28, "r²SCAN": 31}, "[0 1 1]": {"HSE06": 7, "DD-r²SCAN": 9, "r²SCAN": 9}, "[0 1 -1]": {"HSE06": -38, "DD-r²SCAN": -37, "r²SCAN": -35}}}}, {"charge": -1, "net_spin_μB": 2, "structure_in_HSE06": {"point_group_within_0.04_Å": "3m", "in_words": "One N has 3 Si at 1.76 Å, and lies 0.26 Å from a site of C, which in the perfect crystal has 4 neighbours at a mean 1.88 Å. A site of Si, which in the perfect crystal has 4 neighbours at a mean 1.88 Å, is empty, with 3 C at 2.02 to 2.03 Å and 1 N at 2.14 Å from its middle. The largest moments, in μB, are 0.43 on C, 0.43 on C and 0.43 on C.", "nearest_atoms_Å": ["N -0.62 -0.62 0.62", "Si 0.57 -1.54 1.54", "Si -1.54 0.57 1.54", "Si -1.54 -1.54 -0.57", "C 1.79 -0.54 -1.79", "C 1.79 1.79 0.54", "C -0.54 1.79 -1.79"]}, "Bader_charges_and_volumes_in_HSE06": "N -2.36 e and 15.9 Å³", "elastic_dipole_eV": {"HSE06": [-0.3, -0.3, -0.3, -3.6, -3.6, 3.6], "DD-r²SCAN": [-0.4, -0.4, -0.4, -3.6, -3.6, 3.6], "r²SCAN": [-0.4, -0.4, -0.4, -3.4, -3.4, 3.4]}, "relaxation_volume_Å3": {"HSE06": -0.2, "DD-r²SCAN": -0.3, "r²SCAN": -0.3}, "relaxation_volume_with_the_Fermi_level_at_the_conduction_band_Å3": {"HSE06": 0.2, "DD-r²SCAN": 0.0, "r²SCAN": 0.2}, "slopes_of_the_formation_energy": {"meV_per_%_of_biaxial_strain": {"(0 0 1), (0 1 0), (1 0 0)": {"HSE06": 4, "DD-r²SCAN": 5, "r²SCAN": 6}}, "meV_per_%_of_strain_under_uniaxial_stress": {"[1 1 0], [1 0 -1], [0 1 -1]": {"HSE06": -32, "DD-r²SCAN": -31, "r²SCAN": -29}, "[1 -1 0], [0 1 1], [1 0 1]": {"HSE06": 36, "DD-r²SCAN": 37, "r²SCAN": 35}}}}], "levels": [{"transition": "(+1/0)", "notes": ["In r²SCAN it lies outside the gap."], "above_the_valence_band_eV": {"HSE06": 0.1, "DD-r²SCAN": 0.11, "r²SCAN": -0.11}, "growth_of_its_distance_from_the_valence_band_meV_per_GPa": {"HSE06": 1, "DD-r²SCAN": 1, "r²SCAN": 0}, "growth_of_its_distance_from_the_conduction_band_meV_per_GPa": {"HSE06": -3, "DD-r²SCAN": -2, "r²SCAN": -3}}, {"transition": "(0/-1)", "above_the_valence_band_eV": {"HSE06": 1.58, "DD-r²SCAN": 1.8, "r²SCAN": 1.17}, "growth_of_its_distance_from_the_valence_band_meV_per_GPa": {"HSE06": -6, "DD-r²SCAN": -6, "r²SCAN": -5}, "growth_of_its_distance_from_the_conduction_band_meV_per_GPa": {"HSE06": 4, "DD-r²SCAN": 4, "r²SCAN": 2}}], "agreement_of_the_methods": "Each of the defect's volumes and slopes has 3 methods. Of the 21 that aren't close to zero, they agree on every sign, and their range is a median 21% of the largest size. They agree on the order of the charges' volumes.", "series_in_HSE06": {"hydrostatic_pressure": {"volume_change_%": [-1.5, 0.0, 1.5], "pressure_GPa": [3.59, 0.0, -3.37], "band_gap_eV": [2.214, 2.224, 2.232], "charge_+1": {"change_in_formation_energy_meV": [10, 0, -22], "the_same_at_the_conduction_band_meV": [0, 0, -14], "mean_distance_from_N_to_its_3_nearest_Si_Å": [1.772, 1.779, 1.785], "mean_distance_from_an_empty_site_of_Si_to_its_neighbours_Å": [2.086, 2.115, 2.141]}, "charge_0": {"change_in_formation_energy_meV": [11, 0, -24], "mean_distance_from_N_to_its_3_nearest_Si_Å": [1.769, 1.775, 1.782], "mean_distance_from_an_empty_site_of_Si_to_its_neighbours_Å": [2.065, 2.091, 2.118]}, "charge_-1": {"change_in_formation_energy_meV": [-12, 0, -2], "mean_distance_from_N_to_its_3_nearest_Si_Å": [1.758, 1.765, 1.771], "mean_distance_from_an_empty_site_of_Si_to_its_neighbours_Å": [2.027, 2.054, 2.08]}, "(+1/0)_above_the_valence_band_eV": [0.101, 0.1, 0.098], "(0/-1)_above_the_valence_band_eV": [1.561, 1.584, 1.606]}, "biaxial_strain_on_(0 0 1)_unless_another_is_named": {"strain_%": [-2.0, -1.0, 0.0, 1.0, 2.0], "stress_GPa": [-9.89, -4.78, 0.0, 4.47, 8.65], "volume_change_per_unit_strain": 1.33, "band_gap_eV": [2.02, 2.123, 2.224, 2.052, 1.89], "rise_of_the_valence_top_beyond_its_mean_slope_meV": [89, 42, 0, 77, 153], "what_spin–orbit_coupling_would_add_to_that_rise_meV": [0, 0, 0, -4, -4], "charge_+1": {"plane": ["(0 1 0)", "(0 1 0)", null, "(0 0 1)", "(0 0 1)"], "change_in_formation_energy_meV": [6, 26, 0, 41, 46], "the_same_at_the_conduction_band_meV": [-197, -75, 0, -131, -287], "mean_distance_from_N_to_its_3_nearest_Si_Å": [1.769, 1.774, 1.779, 1.785, 1.791], "mean_distance_from_an_empty_site_of_Si_to_its_neighbours_Å": [2.065, 2.09, 2.115, 2.138, 2.161]}, "charge_0": {"plane": ["(0 0 1)", "(0 0 1)", null, "(1 0 0)", "(1 0 0)"], "change_in_formation_energy_meV": [-57, -9, 0, -43, -110], "mean_distance_from_N_to_its_3_nearest_Si_Å": [1.764, 1.77, 1.775, 1.781, 1.787], "mean_distance_from_an_empty_site_of_Si_to_its_neighbours_Å": [2.041, 2.067, 2.091, 2.113, 2.136]}, "charge_-1": {"change_in_formation_energy_meV": [-168, -63, 0, -89, -205], "mean_distance_from_N_to_its_3_nearest_Si_Å": [1.754, 1.759, 1.765, 1.771, 1.777], "mean_distance_from_an_empty_site_of_Si_to_its_neighbours_Å": [2.006, 2.03, 2.054, 2.077, 2.1]}, "(+1/0)_above_the_valence_band_eV": [0.036, 0.065, 0.1, 0.016, -0.057], "notes": ["At +2%, (+1/0) lies in the valence band, so the charge +1 isn't stable in the gap there, though the supercell holds it."], "(0/-1)_above_the_valence_band_eV": [1.473, 1.53, 1.584, 1.538, 1.489]}, "uniaxial_stress_along_[1 1 0]_unless_another_is_named": {"strain_%": [-1.0, 0.0, 1.0], "stress_GPa": [-5.02, 0.0, 4.76], "volume_change_per_unit_strain": 0.7, "band_gap_eV": [2.122, 2.224, 2.128], "rise_of_the_valence_top_beyond_its_mean_slope_meV": [70, 0, 40], "what_spin–orbit_coupling_would_add_to_that_rise_meV": [-5, 0, -4], "charge_+1": {"direction": ["[1 1 0]", null, "[1 -1 0]"], "change_in_formation_energy_meV": [26, 0, -14], "the_same_at_the_conduction_band_meV": [-76, 0, -109], "mean_distance_from_N_to_its_3_nearest_Si_Å": [1.774, 1.779, 1.78], "mean_distance_from_an_empty_site_of_Si_to_its_neighbours_Å": [2.1, 2.115, 2.125]}, "charge_0": {"direction": ["[1 -1 0]", null, "[0 1 -1]"], "change_in_formation_energy_meV": [-38, 0, -44], "mean_distance_from_N_to_its_3_nearest_Si_Å": [1.77, 1.775, 1.776], "mean_distance_from_an_empty_site_of_Si_to_its_neighbours_Å": [2.077, 2.091, 2.103]}, "charge_-1": {"direction": ["[1 -1 0]", null, "[1 1 0]"], "change_in_formation_energy_meV": [-116, 0, -79], "mean_distance_from_N_to_its_3_nearest_Si_Å": [1.76, 1.765, 1.766], "mean_distance_from_an_empty_site_of_Si_to_its_neighbours_Å": [2.041, 2.054, 2.065]}, "(+1/0)_above_the_valence_band_eV": [0.035, 0.1, 0.069], "(0/-1)_above_the_valence_band_eV": [1.507, 1.584, 1.55]}}, "run_times": ["r²SCAN relaxation and search for lower states of the perfect supercell, in the DFT code (256 atoms): 160 s on 8 vCPUs (AMD EPYC).", "r²SCAN relaxation, in the DFT code, 9 runs (255 atoms): 93 to 371 s each on 8 vCPUs (AMD EPYC 9755, Intel Xeon).", "HSE06 relaxation and search for lower states of the perfect supercell, in the DFT code (256 atoms): 37 s on one H200.", "HSE06 relaxation, in the DFT code, 6 runs (255 atoms): 18 to 36 s each on one H100.", "HSE06 relaxation and search for lower states, in the DFT code, 3 runs (255 atoms): 36 to 44 s each on one H100.", "HSE06 relaxations and searches for lower states under strain of the perfect supercell, in the DFT code, 5 runs (256 atoms): 50 to 97 s each on one H200.", "HSE06 relaxations and searches for lower states under strain of the perfect supercell, in the DFT code, 2 runs (256 atoms): 57 to 106 s each on one H100.", "HSE06 relaxations and searches for lower states under strain, in the DFT code, 3 runs (255 atoms): 203 to 280 s each on one H100.", "DD-r²SCAN relaxation and search for lower states of the perfect supercell, in the DFT code (256 atoms): 44 s on one H200.", "DD-r²SCAN relaxation and search for lower states, in the DFT code, 3 runs (255 atoms): 47 to 63 s each on one H100.", "r²SCAN relaxation and search for lower states, in the DFT code, 3 runs (255 atoms): 600 to 852 s each on 8 vCPUs (AMD EPYC 9755)."]}